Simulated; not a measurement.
{"formula": "Pd12Al3Bi", "space_group": "P4/mmm", "property": "plasma frequency and Fermi velocity", "method": {"name": "r²SCAN", "program": "The DFT code and BoltzTraP2 26.3.1", "known_error": "In our tests on 28 metals, its plasma frequencies missed the measured ones by 13% in the median and were mostly too high, most of all in the magnets Fe and FeSn, at 1.7 and 2.6 times the measured."}, "notes": ["BoltzTraP2 interpolated the bands from 3750 irreducible k-points. The sums over the Fermi surface are at 300 K, without spin–orbit coupling. The plasma frequency is Drude's, unscreened. All electrons are taken to have one mean free path λ, which isn't calculated. Correlations that make electrons heavier are left out."], "structure": {"cell": {"a": 3.947, "c": 15.589}, "sites": [["Pd", "1a", 0, 0, 0], ["Pd", "1b", 0, 0, 0.5], ["Pd", "2g", 0, 0, 0.2422], ["Pd", "4i", 0, 0.5, 0.1206], ["Pd", "4i", 0, 0.5, 0.3618], ["Al", "1c", 0.5, 0.5, 0], ["Al", "2h", 0.5, 0.5, 0.2385], ["Bi", "1d", 0.5, 0.5, 0.5]], "relaxed_in": "r²SCAN", "starting_structure": "a guess, made by putting other elements into a known structure and scaling its cell"}, "values": {"plasma_frequency_eV": 3.4, "rms_fermi_velocity_1e5_m_per_s": 3.26, "resistivity_times_mean_free_path_1e-16_ohm_m2": 16.9, "lowest_plasma_frequency_eV": 2.97, "highest_plasma_frequency_eV": 3.6, "resistivity_times_mean_free_path_along_best_axis_1e-16_ohm_m2": 15.3, "resistivity_times_mean_free_path_along_worst_axis_1e-16_ohm_m2": 21.1}, "ground_state": {"method": "r²SCAN", "program": "dft", "energy_above_hull_meV_per_atom": 34, "magnetic_order": "none"}, "notes_on_the_results": {"notes": ["The plasma frequency is 3.60 eV in the ab plane and 2.97 along c, with a root mean square of 3.40. On their own k-mesh, these sums have 0.63 states per eV and atom at the Fermi level.", "The resistivity times λ is 15.3 × 10⁻¹⁶ Ω m² in the ab plane and 21.1 along c, with a harmonic mean of 16.9."]}, "run_times": {"this_property": ["r²SCAN single point with band energies, 18 runs (16 atoms, 196 k-points): from 8 s (bands at 44 k-points) to 2.1 min (bands at 320 k-points) on 16 vCPUs, summing to 11 min.", "BoltzTraP2, band interpolation and Boltzmann transport, 5 runs (16 atoms): from 3 s (11 bands, 44 irreducible k-points) to 17 s (12 bands, 1,377 irreducible k-points) on 4 vCPUs (AMD EPYC), summing to 33 s.", "BoltzTraP2, band interpolation and Boltzmann transport (16 atoms, 12 bands, 3,750 irreducible k-points): 66 s on 32 vCPUs (Intel Xeon).", "Together these used 3.5 vCPU-hours."]}}